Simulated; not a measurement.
{"formula": "Ca3EuZr4O12", "space_group": "Pm", "property": "effective masses", "method": {"name": "r²SCAN without spin–orbit coupling or phonons, as the bare bands' conductivity masses, averaged over each edge's carriers at 300 K", "program": "The DFT code and BoltzTraP2 26.3.1", "known_error": "We have no test on magnets or on bands as narrow as its holes', whose masses depend strongly on the functional, and whose real carriers often hop as small polarons."}, "notes": ["A carrier's mass is the harmonic mean over directions.", "The distance to the next band is the least at one k-point, among the states within 0.1 eV of the edge.", "A density-of-states mass is that of one band with both spins which would hold as many carriers.", "Spin–orbit coupling on its heavy atoms can change the masses markedly.", "The moments are held in their order, which a real crystal may have lost at 300 K. Another order, even of nearly the same energy, can halve or double a heavy mass.", "Values are capped at 50 mₑ. A heavier mass is only rough, and the interpolation's noise can make it far too light.", "r²SCAN puts europium's filled 4f states too high, so the holes here may be theirs where a real crystal's aren't.", "Coordinates of k are in the reciprocal axes of the conventional cell.", "The remaining notes are on the crystal's structure and ground state.", "r²SCAN can make the volume of a compound of divalent Eu 5% too small.", "r²SCAN puts europium's filled 4f states too high, so the real gap may be much wider than r²SCAN's.", "r²SCAN can choose the wrong magnetic order, or give one to a crystal that really has none."], "caution": "Some of these results are doubtful; see the notes after them.", "structure": {"cell": {"a": 5.62, "b": 8.052, "c": 5.791, "beta": 90.11}, "sites": [["Ca", "1a", 0, 0, 0], ["Ca", "1a", 0.4773, 0, 0.5069], ["Ca", "1b", 0.5039, 0.5, 0.6057], ["Eu", "1b", 0.9745, 0.5, 0.1028], ["Zr", "2c", 0.4874, 0.2474, 0.0544], ["Zr", "2c", 0.9884, 0.2483, 0.5528], ["O", "1a", 0.5964, 0, 0.0991], ["O", "1a", 0.8821, 0, 0.5916], ["O", "1b", 0.0949, 0.5, 0.529], ["O", "1b", 0.3976, 0.5, 0.0123], ["O", "2c", 0.1843, 0.1944, 0.2523], ["O", "2c", 0.2864, 0.1909, 0.7568], ["O", "2c", 0.685, 0.3058, 0.3537], ["O", "2c", 0.7836, 0.2985, 0.847]], "relaxed_in": "r²SCAN", "starting_structure": "a guess, made by putting other elements into another crystal's structure, and relaxing or resizing it with learned potentials"}, "values": {"electron_mass_mₑ": 0.99, "electron_masses_by_direction_mₑ": {"at 7° from [10−1]": 0.81, "along b": 0.83, "at 9° from [101]": 1.7}, "electron_density_of_states_mass_mₑ": 0.64, "effective_density_of_conduction_states_at_300_K_per_cm3": 1.3e+19, "conduction_bottom_at": "Γ", "distance_to_the_next_conduction_band_of_its_spin_eV": 0.04, "distance_to_the_conduction_bottom_of_the_other_spin_eV": 0.08, "hole_mass_mₑ": "over 50", "hole_masses_by_direction_mₑ": {"at 8° from c": "over 50", "at 8° from the normal to the bc plane": "over 50", "along b": "over 50"}, "hole_density_of_states_mass_mₑ": 38, "effective_density_of_valence_states_at_300_K_per_cm3": 5.9e+21, "valence_top_at": "zone-boundary point k = (0, 0.5, 0.5)", "distance_to_the_next_valence_band_of_its_spin_eV": 0.0, "distance_to_the_valence_top_of_the_other_spin_eV": "over 3"}, "ground_state": {"method": "r²SCAN", "program": "dft", "energy_above_hull_meV_per_atom": 3, "magnetic_order": "ferromagnetic", "kind_of_order_is_decided_in_this_method": false}, "notes_on_the_results": {"notes": ["Holes, whose edge lies at the zone-boundary point k = (0, 0.5, 0.5): 140 mₑ at 8° from c, 240 at 8° from the normal to the bc plane and 460 along b, with a harmonic mean of 220. Their density-of-states mass, that of one band with both spins which would hold as many carriers as all their valleys do, is 38.3 mₑ. At the edge's own wavevector, the next band of its spin lies 0.01 eV lower. Among the states within 0.1 eV of the edge, that vertical distance falls to zero. The other spin's edge lies about 4.03 eV lower.", "HSE06 puts the valence top at zone-boundary point k = (0, 0, 0.5), so the holes' masses may differ from these.", "The gap of these bands, 0.54 eV, is well under HSE06's, 1.89, so their edges may be other states than the real ones, or have other shapes.", "The remaining notes are on the crystal's structure and ground state.", "The magnetic order is undecided, since the lowest states are too close to rank with confidence."]}, "run_times": {"this_property": ["r²SCAN single point with band energies, 5 runs (20 atoms, 160 k-points, spin-polarised): from 69 s (bands at 256 k-points) to 2.3 min (bands at 320 k-points) on 16 vCPUs (Intel Xeon), summing to 8.8 min.", "BoltzTraP2, band interpolation and Boltzmann transport (20 atoms, 13 bands, 578 irreducible k-points): 7 s on 4 vCPUs (AMD EPYC).", "Together these used 2.4 vCPU-hours."]}}